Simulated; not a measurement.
{"formula": "Th2Ni2Te", "space_group": "C2/m", "property": "Bader charges", "method": {"name": "r²SCAN, with Bader's analysis of the density", "program": "our DFT code", "known_error": "In our tests on over 100 crystals, our DFT code's and VASP's mean charges of an element differed by 0.01 e in the median, and by about 0.3 e at most, in perchlorates, where our DFT code's match a calculation with all the electrons."}, "notes": ["A Bader charge is not an oxidation state: in a salt it's usually smaller, and in an alloy it also counts how the atoms share the space.", "Our own script averages the atoms' charges, and gives any maximum of the density on a bond between two like atoms of a non-metal or metalloid to those atoms.", "Electrons between the atoms, as in an electride, count as an atom's unless the density has a maximum there.", "The values leave out spin–orbit coupling."], "values": {"mean_charges_e": {"Th": 1.63, "Ni": -1.0, "Te": -1.25}, "mean_basin_volumes_Å3": {"Th": 24.4, "Ni": 17.4, "Te": 38.7}}, "structure": {"cell": {"a": 7.508, "b": 4.055, "c": 8.285, "beta": 104.11}, "sites": [["Th", "4i", 0.3934, 0, 0.2855], ["Ni", "4i", 0.1584, 0, 0.5104], ["Te", "2a", 0, 0, 0]], "relaxed_in": "r²SCAN", "starting_structure": "a guess, made by putting other elements into another crystal's structure, and relaxing or resizing it with learned potentials"}, "ground_state": {"method": "r²SCAN", "program": "our DFT code", "energy_above_hull_meV_per_atom": 0, "magnetic_order": "none"}, "run_times": {"this_property": ["Our DFT code, r²SCAN single point with Bader charges (5 atoms, 720 k-points): 52 s on 4 vCPUs (Intel Xeon)."]}}